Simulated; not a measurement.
{"formula": "Mn3Zn22", "space_group": "C2/m", "property": "magnetic ground state among collinear orders", "method": {"name": "r²SCAN", "program": "dft", "known_error": "On metals of V to Ni other than oxides and halides in our tests, it told rightly whether a magnet has a net moment or is an antiferromagnet in 82 of 96, made strong magnets' net moments 14% too large on average, and gave moments to 13 of 22 that have no magnetic order. Its competing phases and elements may have used any of our builds. Put on one zero, their energies agreed within 0.13 meV per atom in nine of ten, but about one magnetic run in fifty ended in another state."}, "notes": ["The moments are spins alone, and a site's is that within a sphere whose radius is about 0.4 of its atom's shortest bond.", "A label such as Mn1 counts that element's sites, in the structure's order.", "Moments that are too large can reverse the polarisation's sign, as they do in iron.", "In our tests r²SCAN made most magnetic metals' net moments too large, a few by over half. A weak moment can be several times too large, and even a large one may not be real."], "caution": "Some of these results are doubtful; see the notes after them.", "structure": {"cell": {"a": 13.317, "b": 7.51, "c": 7.708, "beta": 110.4}, "sites": [["Mn", "2a", 0, 0, 0], ["Mn", "4i", 0.3476, 0, 0.5601], ["Zn", "4h", 0, 0.3166, 0.5], ["Zn", "4i", 0.0221, 0, 0.6756], ["Zn", "4i", 0.1718, 0, 0.2856], ["Zn", "4i", 0.316, 0, 0.8792], ["Zn", "4i", 0.3555, 0, 0.2257], ["Zn", "8j", 0.0417, 0.2943, 0.1855], ["Zn", "8j", 0.1593, 0.1802, 0.9712], ["Zn", "8j", 0.1905, 0.1867, 0.601]], "relaxed_in": "r²SCAN", "starting_structure": "a guess, made by putting other elements into another crystal's structure, and relaxing or resizing it with learned potentials"}, "values": {"magnetic_order": "ferrimagnetic", "kind_of_order_is_decided_in_this_method": true, "net_moment_μB_per_formula_unit": 3.66, "magnetisation_T": 0.12, "site_moments_μB": {"Mn1": -2.92, "Mn2": 3.28, "Zn1": -0.04}, "spin_polarisation_at_fermi_level_percent": -5, "list_of_orders": [{"order": "the ground state's order (spins opposed in none of the Mn2–Mn2 pairs at 4.47 Å and all of the Mn1–Mn2 pairs at 4.99 Å)", "energy_meV_per_magnetic_atom": -90}, {"order": "spins opposed in 1/3 of the Mn2–Mn2 pairs at 4.47 Å and half of the Mn1–Mn2 pairs at 4.99 Å", "energy_meV_per_magnetic_atom": -18.1}, {"order": "spins opposed in 2/3 of the Mn2–Mn2 pairs at 4.47 Å and all of the Mn1–Mn2 pairs at 4.99 Å", "energy_meV_per_magnetic_atom": -8.4}, {"order": "parallel spins", "energy_meV_per_magnetic_atom": 0}, {"order": "spins opposed in all of the Mn2–Mn2 pairs at 4.47 Å and half of the Mn1–Mn2 pairs at 4.99 Å", "energy_meV_per_magnetic_atom": 49}]}, "ground_state": {"method": "r²SCAN", "program": "dft", "energy_above_hull_meV_per_atom": 21}, "notes_on_the_results": {"notes": ["By their coarse meshes of k-points, the list's energies can be several meV off.", "The polarisation is averaged over about 0.1 eV, and is negative since it favours the minority spin.", "Spins are parallel out to 4.47 Å, and opposed in all of the Mn1–Mn2 pairs at 4.99 Å and in all at 5.11 Å.", "This is the lowest state found from 20 collinear starts. The list's distances and energies, per Mn, are from rougher runs with fewer k-points, on one structure close to the final one. With the two compared states relaxed and with the full k-points, this state lies 61 meV per Mn below parallel spins. The list leaves out further states, from +59 up."]}}